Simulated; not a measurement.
{"material": "I4/mmm Bi₂O₂Se(112) on F-43m BP(111)B", "family": "junctions of semiconductors and insulators", "design": {"substrate": "BP", "film": "Bi2O2Se", "fit": 1}, "method": "One abrupt interface between two stoichiometric slabs in vacuum, at 0 K, with the film strained to the substrate. Indices are on the axes of each space group's standard setting. Each crystal was relaxed beforehand in r²SCAN+rVV10 in VASP. The learned potential PET-MAD ranked its faces and endings, and with D3 chose the arrangement, and but for magnetic metals and some other magnets set the film's thinning and inner displacements and each slab's far face, which DFT holds as they are. r²SCAN+rVV10 in our DFT code (PAW, 480 eV, dipole correction) relaxed up to 6 Å on each side of the interface, and the same atoms of each slab alone, for up to three pairs of endings. The values are those of the pair with the highest work of separation less the cost of its two cuts, which is the potential's less what the bare slabs gain in DFT. Band edges are those of the unstrained bulk crystals in HSE06, plus any spin–orbit shift, lined up by the atoms' potentials in each slab's middle, and followed to the interface along any field there. The spin–orbit shifts of Bi₂O₂Se are HSE06's own, on that build. They're how far the whole zone's edges move, against the mean potential, when the coupling is turned on.", "check_against_measurements": {"summary": "The valence offsets were compared with published measurements on 103 pairs, whatever face was measured, and the conduction offsets on 40, many of them derived from measured gaps. They were 0.91 and 0.93 eV off (root mean square). Half of the valence offsets were within 0.38 eV, but 19 missed by over 1 eV, and the worst by 3.9 eV. Sorted afterwards, those with a face that is said to be made neutral by a partly filled plane, or with a warning of a field, did no better than predicting no change, and those with a gap of over 6 eV were about 1.2 eV off. The work and the dipole are unchecked. About a fifth of the library was added after this comparison: most of its magnets, ordered alloys and semimetals, every crystal of over 24 atoms, and those with Pr, Nd or a noble gas.", "properties": {"valence offset": {"bar": "missed, with a mean error in a change of 0.92 eV, against a bar of 0.35 and 1.76 for predicting no change", "least_change_taken_as_resolved": "0.95 eV"}, "conduction offset": {"bar": "missed, with a mean error in a change of 0.70 eV, against a bar of 0.35 and 1.42 for predicting no change", "least_change_taken_as_resolved": "0.95 eV"}}}, "known_limit": "Our DFT code often warns that a k-mesh, which is shifted off Γ, lacks the crystal's symmetry. For 107 bulk crystals with that warning, the HSE06 gaps were within 0.1 eV of VASP's. Its effect on the slabs is untested.", "warnings": ["Nothing tests how far the two crystals would react in time, or whether this interface could be grown. Other faces, endings or oxygen contents can give very different values."], "caution": "Some of these results are doubtful; see the notes after them.", "substrate": {"formula": "BP", "space_group": "F-43m", "lattice_lengths_A": [4.527, 4.527, 4.527], "face": "(111)B", "cells_in_the_ending": 4, "outer_planes_before_relaxing": "B, P₄ at 2.0 Å, B₄ at 2.6 Å", "on_the_relaxed_bare_face": "each element's outermost atom lies at a depth of 0.0 Å for B and 0.5 Å for P", "hse06_gap_eV": 1.95, "r2scan_rvv10_gap_without_spin_orbit_coupling_eV": 1.38, "spin_orbit_coupling_included": false, "bare_ionisation_energy_eV": 5.73, "bare_electron_affinity_eV": 3.78}, "film": {"formula": "Bi2O2Se", "space_group": "I4/mmm", "lattice_lengths_A": [3.884, 3.884, 12.224], "face": "(112)", "cells_in_the_ending": 1, "outer_planes_before_relaxing": "Bi, O₂Se at 0.7 Å, Bi at 1.5 Å, Bi at 2.5 Å", "on_the_relaxed_bare_face": "each element's outermost atom lies at a depth of 0.0 Å for Bi, 0.4 Å for O and 0.4 Å for Se", "note": "The lattice lengths are the unstrained crystal's, and the bare levels the strained film's.", "hse06_gap_eV": 0.86, "r2scan_rvv10_gap_without_spin_orbit_coupling_eV": 0.85, "spin_orbit_coupling_included": true, "bare_ionisation_energy_eV": 5.28, "bare_electron_affinity_eV": 4.42}, "fit": "2 cells of Bi₂O₂Se(112) on 8 of BP(111)B, with [11-1] along [10-1], in 71.0 Å² and 234 atoms; the film is strained by +0.9% and −4.5% in the plane and +2.1% along its normal", "values": {"valence_offset_eV": null, "conduction_offset_eV": null, "work_of_separation_J_per_m2": 1.64, "shortest_distance_across_A": 1.36, "interface_dipole_eV": null, "alignment": null}, "standard_errors": {"valence_offset_eV": null, "conduction_offset_eV": null, "interface_dipole_eV": null}, "definitions": {"valence_offset_eV": "The film's valence edge less the substrate's.", "conduction_offset_eV": "The film's conduction edge less the substrate's.", "work_of_separation_J_per_m2": "The energy to part the interface into two relaxed slabs, with the film still strained.", "shortest_distance_across_A": "The shortest distance between an atom of the substrate and one of the film.", "interface_dipole_eV": "How far joining raises the film's levels against the substrate's, from where a common vacuum level puts them.", "standard_errors": "Rough allowances for tied endings, a field in a slab, charge in r²SCAN's bands or a semimetal's gap on the k-mesh. They aren't statistical, and leave out the method's own error."}, "search": ["the learned potential PET-MAD, with D3's dispersion, relaxed 32 placings of 2 pairs of endings, and has a work of separation of 1.74 J/m² for this one", "BP(111)B is made neutral by a partly filled outer plane, and ends, before relaxing and in 4 cells of its face, in B, P₄ at 2.0 Å, B₄ at 2.6 Å", "Bi₂O₂Se ends, before relaxing and in one cell of its face, in Bi, O₂Se at 0.7 Å, Bi at 1.5 Å, Bi at 2.5 Å"], "other_endings": null, "bonding": "shortest distance across 1.36 Å (O–B, the film's atom first); contacts within 1.17 times their covalent radii and 0.7 Å of both atoms' shortest: O–B 2.8 per nm² at 1.36–1.38 Å, Se–B 1.4 per nm² at 1.92 Å, Se–P 1.4 per nm² at 2.28 Å, Bi–B 1.4 per nm² at 2.33 Å, Bi–P 2.8 per nm² at 2.58–2.61 Å", "structure": {"cell_A": [[6.402, 0.0, 0.0], [0.0, 11.089, 0.0], [0.0, 0.0, 60.48]], "symbols": "B B B P P P P B B B B P P P P B B B B P P P P B B B B P P P P B B B B P P P P B B B B P P P P B B B B P P P P B B B B P P P P B B B B P P P P B B B B P P P P B B B B P P P P B B B B P P P P B B B B P P P P B B B B P P P P B B B B P P P P B B B B P P P P B B B B P P P P B B B B P P P P B Bi O O Se Bi Bi O O Se Bi Bi O O Se Bi Bi O O Se Bi Bi O O Se Bi Bi O O Se Bi Bi O O Se Bi Bi O O Se Bi Bi O O Se Bi Bi O O Se Bi Bi O O Se Bi Bi O O Se Bi Bi O O Se Bi Bi O O Se Bi Bi O O Se Bi Bi O O Se Bi Bi O O Se Bi Bi O O Se Bi", "substrate_atoms": 144, "positions_from_the_learned_potential_A": [[4.85, 2.75, 7.72], [0.0, 0.06, 7.72], [1.55, 2.75, 7.72], [1.67, 0.9, 7.9], [6.4, 3.78, 7.89], [4.74, 0.89, 7.9], [3.2, 3.7, 7.95], [0.0, 3.71, 9.94], [1.61, 0.92, 9.94], [3.2, 3.7, 9.99], [4.8, 0.92, 9.94], [3.2, 1.84, 10.6], [1.6, 4.63, 10.6], [0.0, 1.85, 10.58], [4.81, 4.62, 10.6], [1.6, 4.62, 12.55], [3.2, 1.85, 12.55], [4.8, 4.62, 12.55], [0.0, 1.85, 12.55], [4.8, 2.77, 13.21], [0.0, 0.0, 13.21], [1.6, 2.77, 13.21], [3.2, 0.0, 13.21], [0.0, 0.0, 15.17], [4.8, 2.77, 15.17], [3.2, 0.0, 15.17], [1.6, 2.77, 15.17], [0.0, 3.7, 15.82], [1.6, 0.92, 15.82], [3.2, 3.7, 15.82], [4.8, 0.92, 15.82], [1.6, 0.92, 17.78], [6.4, 3.7, 17.78], [4.8, 0.92, 17.78], [3.2, 3.7, 17.78], [1.6, 4.62, 18.43], [3.2, 1.85, 18.43], [4.8, 4.62, 18.43], [0.0, 1.85, 18.43], [3.2, 1.85, 20.4], [1.6, 4.62, 20.4], [0.0, 1.85, 20.4], [4.8, 4.62, 20.4], [0.0, 0.0, 21.05], [4.8, 2.77, 21.05], [3.2, 0.0, 21.05], [1.6, 2.77, 21.05], [4.8, 2.77, 23.01], [0.0, 0.0, 23.01], [1.6, 2.77, 23.01], [3.2, 0.0, 23.01], [1.6, 0.92, 23.66], [6.4, 3.7, 23.66], [4.8, 0.92, 23.66], [3.2, 3.7, 23.66], [0.0, 3.7, 25.62], [1.59, 0.92, 25.63], [3.19, 3.69, 25.62], [4.79, 0.92, 25.63], [3.18, 1.84, 26.29], [1.61, 4.62, 26.3], [6.4, 1.86, 26.27], [4.79, 4.62, 26.25], [1.64, 4.62, 28.29], [3.17, 1.8, 28.27], [4.78, 4.64, 28.21], [0.0, 1.86, 28.25], [4.76, 2.77, 28.82], [0.0, 11.07, 28.78], [1.59, 2.78, 28.97], [3.22, 11.07, 28.99], [1.44, 2.75, 30.98], [1.65, 8.3, 7.72], [3.2, 5.6, 7.72], [4.75, 8.3, 7.72], [4.87, 6.44, 7.9], [3.2, 9.32, 7.89], [1.53, 6.44, 7.9], [6.4, 9.25, 7.95], [3.2, 9.25, 9.94], [4.81, 6.47, 9.94], [0.0, 9.24, 9.99], [1.6, 6.47, 9.94], [0.0, 7.39, 10.6], [4.8, 10.17, 10.6], [3.21, 7.39, 10.58], [1.61, 10.17, 10.6], [4.8, 10.16, 12.55], [6.4, 7.39, 12.55], [1.6, 10.16, 12.55], [3.2, 7.39, 12.55], [1.6, 8.32, 13.21], [3.2, 5.54, 13.21], [4.8, 8.32, 13.21], [6.4, 5.54, 13.21], [3.2, 5.54, 15.17], [1.6, 8.32, 15.17], [6.4, 5.54, 15.17], [4.8, 8.32, 15.17], [3.2, 9.24, 15.82], [4.8, 6.47, 15.82], [0.0, 9.24, 15.82], [1.6, 6.47, 15.82], [4.8, 6.47, 17.78], [3.2, 9.24, 17.78], [1.6, 6.47, 17.78], [6.4, 9.24, 17.78], [4.8, 10.16, 18.43], [0.0, 7.39, 18.43], [1.6, 10.16, 18.43], [3.2, 7.39, 18.43], [0.0, 7.39, 20.4], [4.8, 10.16, 20.4], [3.2, 7.39, 20.4], [1.6, 10.16, 20.4], [3.2, 5.54, 21.05], [1.6, 8.32, 21.05], [6.4, 5.54, 21.05], [4.8, 8.32, 21.05], [1.6, 8.32, 23.01], [3.2, 5.54, 23.01], [4.8, 8.32, 23.01], [6.4, 5.54, 23.01], [4.8, 6.47, 23.66], [3.2, 9.24, 23.66], [1.6, 6.47, 23.66], [0.0, 9.24, 23.66], [3.19, 9.23, 25.62], [4.8, 6.47, 25.61], [0.0, 9.25, 25.62], [1.6, 6.46, 25.62], [0.0, 7.4, 26.24], [4.79, 10.16, 26.26], [3.2, 7.39, 26.28], [1.61, 10.16, 26.29], [4.77, 10.18, 28.21], [0.03, 7.41, 28.17], [1.64, 10.13, 28.28], [3.17, 7.38, 28.24], [1.59, 8.3, 28.9], [3.23, 5.56, 28.98], [4.82, 8.31, 28.81], [0.02, 5.56, 28.77], [4.79, 7.85, 30.64], [4.9, 0.28, 52.76], [3.23, 10.05, 52.39], [3.23, 1.61, 52.39], [6.31, 8.6, 52.39], [1.62, 0.28, 51.65], [3.81, 8.6, 50.84], [2.06, 1.63, 49.91], [2.06, 10.03, 49.9], [5.27, 0.29, 49.99], [0.45, 8.6, 49.14], [2.71, 0.29, 48.19], [1.02, 9.98, 47.37], [1.02, 1.68, 47.37], [4.22, 8.61, 47.37], [5.75, 0.27, 46.54], [1.63, 8.6, 45.63], [6.35, 1.66, 44.81], [6.35, 10.0, 44.81], [3.14, 0.29, 44.81], [4.67, 8.59, 43.99], [0.55, 0.29, 43.07], [5.27, 9.98, 42.25], [5.27, 1.68, 42.25], [2.07, 8.61, 42.25], [3.6, 0.27, 41.43], [5.88, 8.6, 40.52], [4.2, 1.66, 39.69], [4.2, 10.0, 39.69], [0.99, 0.29, 39.7], [2.52, 8.59, 38.87], [4.8, 0.29, 37.96], [3.12, 9.98, 37.14], [3.12, 1.68, 37.14], [6.32, 8.61, 37.14], [1.45, 0.24, 36.25], [3.84, 8.6, 35.49], [2.03, 1.67, 34.43], [2.14, 9.97, 34.57], [5.23, 0.38, 34.6], [0.5, 8.51, 33.71], [2.65, 0.16, 32.74], [0.98, 9.99, 32.15], [1.12, 1.56, 31.59], [4.57, 2.74, 31.05], [5.71, 0.09, 31.28], [4.9, 5.83, 52.76], [3.23, 4.51, 52.39], [3.23, 7.15, 52.39], [6.31, 3.06, 52.39], [1.62, 5.83, 51.65], [3.81, 3.06, 50.84], [2.06, 7.18, 49.91], [2.06, 4.48, 49.9], [5.27, 5.83, 49.99], [0.45, 3.05, 49.14], [2.71, 5.83, 48.19], [1.02, 4.43, 47.37], [1.02, 7.23, 47.37], [4.22, 3.06, 47.37], [5.75, 5.82, 46.54], [1.63, 3.06, 45.63], [6.35, 7.2, 44.81], [6.35, 4.46, 44.81], [3.14, 5.83, 44.81], [4.67, 3.04, 43.99], [0.55, 5.83, 43.07], [5.27, 4.43, 42.25], [5.27, 7.23, 42.25], [2.07, 3.06, 42.25], [3.6, 5.82, 41.43], [5.88, 3.06, 40.52], [4.2, 7.2, 39.69], [4.2, 4.46, 39.69], [0.99, 5.83, 39.7], [2.52, 3.04, 38.87], [4.8, 5.83, 37.96], [3.12, 4.43, 37.14], [3.12, 7.23, 37.14], [6.32, 3.06, 37.14], [1.46, 5.85, 36.32], [3.86, 3.04, 35.51], [2.17, 7.2, 34.59], [2.02, 4.48, 34.49], [5.2, 5.76, 34.72], [0.52, 3.08, 33.77], [2.74, 5.87, 32.85], [1.51, 3.83, 31.8], [0.98, 6.94, 32.22], [3.99, 8.62, 32.19], [5.73, 5.79, 31.26]], "relaxed_positions_A": [[4.85, 2.75, 7.72], [0.0, 0.06, 7.72], [1.55, 2.75, 7.72], [1.67, 0.9, 7.9], [6.4, 3.78, 7.89], [4.74, 0.89, 7.9], [3.2, 3.7, 7.95], [0.0, 3.71, 9.94], [1.61, 0.92, 9.94], [3.2, 3.7, 9.99], [4.8, 0.92, 9.94], [3.2, 1.84, 10.6], [1.6, 4.63, 10.6], [0.0, 1.85, 10.58], [4.81, 4.62, 10.6], [1.6, 4.62, 12.55], [3.2, 1.85, 12.55], [4.8, 4.62, 12.55], [0.0, 1.85, 12.55], [4.8, 2.77, 13.21], [0.0, 0.0, 13.21], [1.6, 2.77, 13.21], [3.2, 0.0, 13.21], [0.0, 0.0, 15.17], [4.8, 2.77, 15.17], [3.2, 0.0, 15.17], [1.6, 2.77, 15.17], [0.0, 3.7, 15.82], [1.6, 0.92, 15.82], [3.2, 3.7, 15.82], [4.8, 0.92, 15.82], [1.6, 0.92, 17.78], [6.4, 3.7, 17.78], [4.8, 0.92, 17.78], [3.2, 3.7, 17.78], [1.6, 4.62, 18.43], [3.2, 1.85, 18.43], [4.8, 4.62, 18.43], [0.0, 1.85, 18.43], [3.2, 1.85, 20.4], [1.6, 4.62, 20.4], [0.0, 1.85, 20.4], [4.8, 4.62, 20.4], [0.0, 0.0, 21.05], [4.8, 2.77, 21.05], [3.2, 0.0, 21.05], [1.6, 2.77, 21.05], [4.8, 2.77, 23.01], [0.0, 0.0, 23.01], [1.6, 2.77, 23.01], [3.2, 0.0, 23.01], [1.6, 0.92, 23.66], [6.4, 3.7, 23.66], [4.8, 0.92, 23.66], [3.2, 3.7, 23.66], [0.0, 3.71, 25.63], [1.6, 0.92, 25.63], [3.2, 3.69, 25.62], [4.8, 0.93, 25.63], [3.19, 1.85, 26.3], [1.62, 4.62, 26.3], [6.4, 1.87, 26.28], [4.79, 4.62, 26.26], [1.66, 4.64, 28.3], [3.18, 1.82, 28.28], [4.78, 4.65, 28.23], [0.0, 1.88, 28.26], [4.77, 2.79, 28.83], [0.01, 11.09, 28.77], [1.6, 2.8, 28.98], [3.23, 11.08, 29.03], [1.45, 2.73, 30.99], [1.65, 8.3, 7.72], [3.2, 5.6, 7.72], [4.75, 8.3, 7.72], [4.87, 6.44, 7.9], [3.2, 9.32, 7.89], [1.53, 6.44, 7.9], [6.4, 9.25, 7.95], [3.2, 9.25, 9.94], [4.81, 6.47, 9.94], [0.0, 9.24, 9.99], [1.6, 6.47, 9.94], [0.0, 7.39, 10.6], [4.8, 10.17, 10.6], [3.21, 7.39, 10.58], [1.61, 10.17, 10.6], [4.8, 10.16, 12.55], [6.4, 7.39, 12.55], [1.6, 10.16, 12.55], [3.2, 7.39, 12.55], [1.6, 8.32, 13.21], [3.2, 5.54, 13.21], [4.8, 8.32, 13.21], [6.4, 5.54, 13.21], [3.2, 5.54, 15.17], [1.6, 8.32, 15.17], [6.4, 5.54, 15.17], [4.8, 8.32, 15.17], [3.2, 9.24, 15.82], [4.8, 6.47, 15.82], [0.0, 9.24, 15.82], [1.6, 6.47, 15.82], [4.8, 6.47, 17.78], [3.2, 9.24, 17.78], [1.6, 6.47, 17.78], [6.4, 9.24, 17.78], [4.8, 10.16, 18.43], [0.0, 7.39, 18.43], [1.6, 10.16, 18.43], [3.2, 7.39, 18.43], [0.0, 7.39, 20.4], [4.8, 10.16, 20.4], [3.2, 7.39, 20.4], [1.6, 10.16, 20.4], [3.2, 5.54, 21.05], [1.6, 8.32, 21.05], [6.4, 5.54, 21.05], [4.8, 8.32, 21.05], [1.6, 8.32, 23.01], [3.2, 5.54, 23.01], [4.8, 8.32, 23.01], [6.4, 5.54, 23.01], [4.8, 6.47, 23.66], [3.2, 9.24, 23.66], [1.6, 6.47, 23.66], [0.0, 9.24, 23.66], [3.2, 9.24, 25.62], [4.8, 6.47, 25.62], [0.01, 9.25, 25.61], [1.61, 6.47, 25.62], [0.01, 7.4, 26.23], [4.79, 10.16, 26.26], [3.2, 7.4, 26.29], [1.61, 10.17, 26.3], [4.78, 10.18, 28.2], [0.03, 7.42, 28.16], [1.64, 10.14, 28.29], [3.17, 7.4, 28.26], [1.57, 8.31, 28.97], [3.23, 5.58, 29.02], [4.83, 8.32, 28.82], [0.02, 5.57, 28.76], [4.88, 7.89, 30.66], [4.9, 0.24, 52.8], [3.23, 10.01, 52.44], [3.23, 1.57, 52.43], [6.31, 8.57, 52.43], [1.62, 0.25, 51.7], [3.81, 8.56, 50.88], [2.06, 1.59, 49.95], [2.06, 9.99, 49.95], [5.27, 0.25, 50.03], [0.45, 8.56, 49.18], [2.71, 0.25, 48.23], [1.02, 9.94, 47.41], [1.02, 1.65, 47.41], [4.22, 8.57, 47.41], [5.75, 0.23, 46.59], [1.63, 8.57, 45.67], [6.35, 1.62, 44.85], [6.35, 9.96, 44.85], [3.15, 0.25, 44.86], [4.67, 8.55, 44.03], [0.55, 0.25, 43.12], [5.27, 9.94, 42.29], [5.27, 1.65, 42.29], [2.07, 8.57, 42.3], [3.6, 0.23, 41.47], [5.88, 8.57, 40.56], [4.2, 1.62, 39.74], [4.2, 9.96, 39.74], [0.99, 0.25, 39.74], [2.52, 8.55, 38.91], [4.81, 0.25, 38.0], [3.12, 9.94, 37.18], [3.12, 1.65, 37.18], [6.32, 8.57, 37.18], [1.44, 0.21, 36.22], [3.84, 8.57, 35.54], [2.02, 1.62, 34.44], [2.14, 9.93, 34.59], [5.22, 0.32, 34.7], [0.5, 8.47, 33.72], [2.64, 0.1, 32.73], [0.96, 9.98, 32.2], [1.13, 1.53, 31.59], [4.59, 2.72, 31.1], [5.67, 0.08, 31.27], [4.9, 5.79, 52.8], [3.23, 4.47, 52.44], [3.23, 7.11, 52.43], [6.31, 3.02, 52.43], [1.62, 5.79, 51.7], [3.81, 3.02, 50.88], [2.06, 7.14, 49.95], [2.06, 4.45, 49.95], [5.27, 5.79, 50.03], [0.45, 3.02, 49.18], [2.71, 5.79, 48.23], [1.02, 4.39, 47.41], [1.02, 7.19, 47.41], [4.22, 3.02, 47.41], [5.75, 5.78, 46.59], [1.63, 3.02, 45.67], [6.35, 7.16, 44.85], [6.35, 4.42, 44.85], [3.15, 5.8, 44.86], [4.67, 3.01, 44.03], [0.55, 5.79, 43.12], [5.27, 4.39, 42.29], [5.27, 7.19, 42.29], [2.07, 3.02, 42.3], [3.6, 5.78, 41.47], [5.88, 3.02, 40.56], [4.2, 7.16, 39.74], [4.2, 4.42, 39.74], [0.99, 5.8, 39.74], [2.52, 3.01, 38.91], [4.81, 5.79, 38.0], [3.12, 4.39, 37.18], [3.12, 7.19, 37.18], [6.32, 3.02, 37.18], [1.47, 5.81, 36.3], [3.88, 2.99, 35.57], [2.18, 7.15, 34.62], [2.01, 4.44, 34.51], [5.21, 5.71, 34.77], [0.54, 3.05, 33.74], [2.8, 5.84, 32.86], [1.51, 3.81, 31.82], [1.04, 6.92, 32.25], [3.98, 8.57, 32.22], [5.79, 5.82, 31.25]], "largest_force_eV_per_A": 0.059}, "notes_on_the_results": {"warnings": ["The slab of BP carries a field. The values are less sure for that.", "Alone, the slab of BP has states deep in its gap, as a face that isn't fully reconstructed does. Its bare levels, the dipole and the work may therefore be far from a real surface's, and so may the line-up where the crystals hardly bond.", "The slab of Bi₂O₂Se carries a field. The values are less sure for that.", "Alone, the slab of BP has rearranged, moving an atom of B by 3.2 Å. Its bare levels are that slab's, and the work is measured against it.", "The comparison with measurements had no search of the whole zone, and took every spin–orbit shift from r²SCAN, so it doesn't test how the edges of Bi₂O₂Se are found here."], "why_null": "Values of valence_offset_eV, conduction_offset_eV, interface_dipole_eV, alignment and other_endings that aren't known to be sound are left out."}, "run_times": ["structure search with the learned potential PET-MAD and D3 (234 atoms): 515 s on 16 vCPUs (Intel Xeon).", "r²SCAN+rVV10 potentials and edges of a bulk crystal in our DFT code, 2 runs (2 to 5 atoms): 5 to 6 s each on 16 vCPUs (AMD EPYC, Intel Xeon).", "HSE06 band edges of a bulk crystal in our DFT code, 2 runs (2 to 5 atoms): 6 to 7 s each on 16 vCPUs (AMD EPYC, Intel Xeon).", "r²SCAN+rVV10 relaxation of a slab in our DFT code, 5 runs (90 to 234 atoms): 92 to 2,388 s each on 16 vCPUs (AMD EPYC, Intel Xeon).", "r²SCAN+rVV10 single point of a slab in our DFT code, 5 runs (90 to 234 atoms): 40 to 443 s each on 16 vCPUs (AMD EPYC).", "HSE06 band edges of BP, at listed points and over the zone, in our DFT code (2 atoms): 7 s on 16 vCPUs (AMD EPYC).", "HSE06 band edges of Bi₂O₂Se, at listed points and over the zone, in our DFT code (5 atoms): 14 s on 16 vCPUs (AMD EPYC).", "HSE06 band edges of Bi₂O₂Se over the zone, without and with spin–orbit coupling, each started from r²SCAN, in our DFT code (5 atoms): 34 s on 16 vCPUs (Intel Xeon)."]}